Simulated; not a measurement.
{"series": "Wet etching by water, helped by NH₃, with 3 further water molecules: Si–SiH₃, with F or SiH₃ on the centre", "what_changes": "the number of SiH₃ groups on the centre", "about": "These values are gathered from the members' own records, and the series may have further members that aren't given here. A pair of members is compared in the methods that have both. The methods disagree on it if two put it in opposite orders, each by more than any stated margin, and it's otherwise too close to tell if one is within that margin. Signs are counted likewise. A percentage is null where the mean size is within the margin. Agreement between methods doesn't show that they're right.", "quantities": [{"quantity": "the free-energy barrier at 25 °C, in kJ/mol, as the largest rise from the separate reactants, their complex or an intermediate", "methods_and_checks": ["Each cluster is a free molecule, whose name gives the bond that breaks after a dash, or as atoms 1 and 2 of its SMILES, and one step's rate isn't a film's etch rate. The functionals' values are def2-TZVPD single points by PySCF 2.15.1, in SMD water unless another continuum is named, on B3LYP-D4's structures, which a learned potential proposed, and with B3LYP-D4's vibrations. Any CCSD(T) is Psi4 1.11's DLPNO, with MP2's correction to the basis limit and ωB97M-V's solvation. The separate reactants are the cluster alone, and the etchant with its waters, each at 1 mol/L but for water, which is pure. Every method's barrier is along the path whose top is the lowest found by ωB97M-V, though it may start from a minimum beside that path, and every method's highest free energy is on that same path, which needn't be the lowest by the other methods. These calculations missed their check against measurements. ωB97M-V's barriers are 13 kJ/mol (17%) off on average for molecules in water, and order 49 of 53 clearly different pairs rightly, but its differences are about as far off as the measured ones are large. Against films' etch rates it's 27 kJ/mol (30%) off for Si, Ge and their compounds, and 44 (54%) too low for metals' oxides. It orders only 24 of 35 clear pairs of films rightly, and wrongly makes nitride faster than silica in dilute HF, and Ge slower than Si in H₂O₂.", "Water's own path also runs in such a bath, so a barrier above water's doesn't mean that this etchant slows the step."], "members": [{"member": "SiF₃–SiH₃", "note": "Associative.", "ωB97M-V": 74.5, "PBE0-D3(BJ)": 72.9, "r²SCAN-D4": 71.9, "LC-ωPBE-D3(BJ)": 91.1, "CCSD(T)": 75.4, "ωB97M-V in C-PCM": 73.9}, {"member": "Si(SiH₃)F₂–SiH₃", "note": "Associative.", "ωB97M-V": 45.5, "PBE0-D3(BJ)": 44.7, "r²SCAN-D4": 47.5, "LC-ωPBE-D3(BJ)": 61.7, "CCSD(T)": 47.6, "ωB97M-V in C-PCM": 43.3}, {"member": "Si(SiH₃)₂F–SiH₃", "note": "Associative.", "ωB97M-V": 45.7, "PBE0-D3(BJ)": 48.6, "r²SCAN-D4": 48.1, "LC-ωPBE-D3(BJ)": 58.8, "ωB97M-V in C-PCM": 52.0}, {"member": "Si(SiH₃)₃–SiH₃", "note": "Associative.", "ωB97M-V": 110.5, "PBE0-D3(BJ)": 106.6, "r²SCAN-D4": 107.6, "LC-ωPBE-D3(BJ)": 121.9, "ωB97M-V in C-PCM": 112.8}], "agreement": {"margin": 4.0, "all methods": {"on_each_member's_sign": {"agree": 4, "disagree": 0}, "on_each_pair's_order": {"agree": 5, "disagree": 0, "too_close_to_tell": 1}}, "PBE0-D3(BJ) against ωB97M-V": {"on_each_member's_sign": {"agree": 4, "disagree": 0}, "on_each_pair's_order": {"agree": 5, "disagree": 0, "too_close_to_tell": 1}, "mean_difference": -0.85, "mean_absolute_difference_as_percent_of_the_mean_size": 3.3, "mean_absolute_difference_in_changes_between_members_as_percent_of_their_mean_size": 9.5}, "r²SCAN-D4 against ωB97M-V": {"on_each_member's_sign": {"agree": 4, "disagree": 0}, "on_each_pair's_order": {"agree": 5, "disagree": 0, "too_close_to_tell": 1}, "mean_difference": -0.275, "mean_absolute_difference_as_percent_of_the_mean_size": 3.6, "mean_absolute_difference_in_changes_between_members_as_percent_of_their_mean_size": 9.2}, "LC-ωPBE-D3(BJ) against ωB97M-V": {"on_each_member's_sign": {"agree": 4, "disagree": 0}, "on_each_pair's_order": {"agree": 5, "disagree": 0, "too_close_to_tell": 1}, "mean_difference": 14.3, "mean_absolute_difference_as_percent_of_the_mean_size": 20.7, "mean_absolute_difference_in_changes_between_members_as_percent_of_their_mean_size": 8.4}, "ωB97M-V in C-PCM against ωB97M-V": {"on_each_member's_sign": {"agree": 4, "disagree": 0}, "on_each_pair's_order": {"agree": 5, "disagree": 0, "too_close_to_tell": 1}, "mean_difference": 1.45, "mean_absolute_difference_as_percent_of_the_mean_size": 4.1, "mean_absolute_difference_in_changes_between_members_as_percent_of_their_mean_size": 12.7}, "CCSD(T) against ωB97M-V": {"on_each_member's_sign": {"agree": 2, "disagree": 0}, "on_each_pair's_order": {"agree": 1, "disagree": 0}, "mean_difference": 1.5, "mean_absolute_difference_as_percent_of_the_mean_size": 2.5, "mean_absolute_difference_in_changes_between_members_as_percent_of_their_mean_size": 4.1}}}, {"quantity": "the path's highest free energy above the separate reactants at 25 °C, in kJ/mol", "methods_and_checks": ["Each cluster is a free molecule, whose name gives the bond that breaks after a dash, or as atoms 1 and 2 of its SMILES, and one step's rate isn't a film's etch rate. The functionals' values are def2-TZVPD single points by PySCF 2.15.1, in SMD water unless another continuum is named, on B3LYP-D4's structures, which a learned potential proposed, and with B3LYP-D4's vibrations. Any CCSD(T) is Psi4 1.11's DLPNO, with MP2's correction to the basis limit and ωB97M-V's solvation. The separate reactants are the cluster alone, and the etchant with its waters, each at 1 mol/L but for water, which is pure. Every method's barrier is along the path whose top is the lowest found by ωB97M-V, though it may start from a minimum beside that path, and every method's highest free energy is on that same path, which needn't be the lowest by the other methods. These calculations missed their check against measurements. ωB97M-V's barriers are 13 kJ/mol (17%) off on average for molecules in water, and order 49 of 53 clearly different pairs rightly, but its differences are about as far off as the measured ones are large. Against films' etch rates it's 27 kJ/mol (30%) off for Si, Ge and their compounds, and 44 (54%) too low for metals' oxides. It orders only 24 of 35 clear pairs of films rightly, and wrongly makes nitride faster than silica in dilute HF, and Ge slower than Si in H₂O₂.", "Water's own path also runs in such a bath, so a barrier above water's doesn't mean that this etchant slows the step."], "members": [{"member": "SiF₃–SiH₃", "ωB97M-V": 43.3, "PBE0-D3(BJ)": 44.2, "r²SCAN-D4": 35.5, "LC-ωPBE-D3(BJ)": 58.3, "CCSD(T)": 56.2, "ωB97M-V in C-PCM": 47.9}, {"member": "Si(SiH₃)F₂–SiH₃", "ωB97M-V": 33.5, "PBE0-D3(BJ)": 29.1, "r²SCAN-D4": 26.7, "LC-ωPBE-D3(BJ)": 39.6, "CCSD(T)": 47.6, "ωB97M-V in C-PCM": 38.9}, {"member": "Si(SiH₃)₂F–SiH₃", "ωB97M-V": 45.7, "PBE0-D3(BJ)": 48.6, "r²SCAN-D4": 48.1, "LC-ωPBE-D3(BJ)": 58.8, "ωB97M-V in C-PCM": 52.0}, {"member": "Si(SiH₃)₃–SiH₃", "ωB97M-V": 110.5, "PBE0-D3(BJ)": 106.6, "r²SCAN-D4": 107.6, "LC-ωPBE-D3(BJ)": 121.9, "ωB97M-V in C-PCM": 112.8}], "agreement": {"margin": 4.0, "all methods": {"on_each_member's_sign": {"agree": 4, "disagree": 0}, "on_each_pair's_order": {"agree": 5, "disagree": 0, "too_close_to_tell": 1}}, "PBE0-D3(BJ) against ωB97M-V": {"on_each_member's_sign": {"agree": 4, "disagree": 0}, "on_each_pair's_order": {"agree": 5, "disagree": 0, "too_close_to_tell": 1}, "mean_difference": -1.12, "mean_absolute_difference_as_percent_of_the_mean_size": 5.2, "mean_absolute_difference_in_changes_between_members_as_percent_of_their_mean_size": 11.4}, "r²SCAN-D4 against ωB97M-V": {"on_each_member's_sign": {"agree": 4, "disagree": 0}, "on_each_pair's_order": {"agree": 5, "disagree": 0, "too_close_to_tell": 1}, "mean_difference": -3.78, "mean_absolute_difference_as_percent_of_the_mean_size": 8.5, "mean_absolute_difference_in_changes_between_members_as_percent_of_their_mean_size": 14.8}, "LC-ωPBE-D3(BJ) against ωB97M-V": {"on_each_member's_sign": {"agree": 4, "disagree": 0}, "on_each_pair's_order": {"agree": 5, "disagree": 0, "too_close_to_tell": 1}, "mean_difference": 11.4, "mean_absolute_difference_as_percent_of_the_mean_size": 19.6, "mean_absolute_difference_in_changes_between_members_as_percent_of_their_mean_size": 12.2}, "ωB97M-V in C-PCM against ωB97M-V": {"on_each_member's_sign": {"agree": 4, "disagree": 0}, "on_each_pair's_order": {"agree": 5, "disagree": 0, "too_close_to_tell": 1}, "mean_difference": 4.65, "mean_absolute_difference_as_percent_of_the_mean_size": 8.0, "mean_absolute_difference_in_changes_between_members_as_percent_of_their_mean_size": 5.5}, "CCSD(T) against ωB97M-V": {"on_each_member's_sign": {"agree": 2, "disagree": 0}, "on_each_pair's_order": {"agree": 1, "disagree": 0}, "mean_difference": 13.5, "mean_absolute_difference_as_percent_of_the_mean_size": 35.2, "mean_absolute_difference_in_changes_between_members_as_percent_of_their_mean_size": 12.2}}}]}